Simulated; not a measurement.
{"formula": "MgTeO3", "space_group": "Pnma", "property": "orbital make-up of the electronic states", "method": {"name": "r²SCAN, with Löwdin's projections of the states", "program": "our DFT code", "known_error": "In our tests on 61 crystals, our DFT code and VASP agreed within 0.05 eV on a centre and 1 point on a share nine times in ten, but another choice of orbitals often changes a share by 10 to 60% of itself, and typically moves a centre by 0.1 eV, or by 0.3 for an early metal's d and 0.7 for a metal's p."}, "notes": ["Our DFT code projects the states on free atoms' orbitals, made orthogonal by Löwdin's method, and our own script averages over energy, so counts and shares are approximate.", "A shell's centre is the mean energy of the middle 80% of its filled states, over all its element's atoms, and its marks are the means around their 10% and 90% points. Its count includes its share of the bonds, so a formally empty shell has one too.", "What a shell has below the lowest energy that is counted, as in the 2s bands of N, O and F, is left out, so its count can be short.", "Energies are from the valence-band top, and states are counted down to −12 eV, or −17 for Te 5s. A shell may have gaps between its marks, so its centre is a mean and needn't be a level. Weight in a distant band can pull a mark far out, and the centre too.", "The shares of the highest filled and the lowest empty state are means over any states that are degenerate with them. Those within 0.3 eV can differ, since a flatter band nearby can outweigh that state.", "The rest of the states lies in shells that aren't named, such as most elements' outer s, or in no orbital, as between the atoms. Most metals' empty p shells aren't projected on, so their neighbours' counts and shares take in part of that weight.", "These states are calculated without spin–orbit coupling, which would split Te 5p.", "The remaining notes are on the crystal's structure and ground state.", "The gap in r²SCAN is typically 20 to 30% too narrow, by our tests."], "caution": "The crystal's structure or ground state is in some doubt; see the notes after the results.", "values": {"filled_shells": {"Te 5s": {"electrons_per_atom": 1.4, "centre_eV": -7.96, "lower_mark_eV": -10.4, "upper_mark_eV": -0.4}, "Te 5p": {"electrons_per_atom": 1.9, "centre_eV": -4.65, "lower_mark_eV": -6.0, "upper_mark_eV": -1.1}, "O 2p": {"electrons_per_atom": 5.2, "centre_eV": -3.1, "lower_mark_eV": -6.0, "upper_mark_eV": -1.1}}, "shares_within_0.3_eV_of_the_valence_band_top_percent": {"O 2p": 66, "Te 5s": 19, "Te 5p": 12, "the rest": 3}, "shares_within_0.3_eV_of_the_conduction_band_bottom_percent": {"Te 5p": 58, "O 2p": 21, "Te 5s": 2, "the rest": 19}, "shares_of_the_highest_filled_state_percent": {"O 2p": 64, "Te 5s": 19, "Te 5p": 13, "the rest": 3}, "shares_of_the_lowest_empty_state_percent": {"Te 5p": 57, "O 2p": 20, "Te 5s": 3, "the rest": 20}}, "structure": {"cell": {"a": 5.999, "b": 7.641, "c": 5.292}, "sites": [["Mg", "4a", 0, 0, 0], ["Te", "4c", 0.009, 0.25, 0.4871], ["O", "4c", 0.4477, 0.25, 0.6604], ["O", "8d", 0.1814, 0.5672, 0.6413]], "relaxed_in": "r²SCAN", "starting_structure": "a guess, made by putting other elements into another crystal's structure, and relaxing or resizing it with learned potentials"}, "ground_state": {"method": "r²SCAN", "program": "our DFT code", "energy_above_hull_meV_per_atom": 62, "magnetic_order": "none"}, "notes_on_the_results": {"notes": ["The remaining notes are on the crystal's structure and ground state.", "Only estimates put some other structures of this formula higher, so one may still be lower. They rest partly on a stored DFT result in our DFT code's r²SCAN+rVV10, shifted by a fit to the scale of our DFT code's r²SCAN, and partly on a structure that a learned potential relaxed, and DFT didn't."]}, "run_times": {"this_property": ["Our DFT code, r²SCAN single point with density of states (20 atoms, 100 k-points, 880-point k-mesh for the density of states): 26 s on 16 vCPUs (AMD EPYC)."]}}